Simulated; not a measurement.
{"material": "Pnnm NiSb₂(010) on Fm-3m CeO₂(110)", "family": "metals on semiconductors and insulators", "design": {"substrate": "CeO2", "film": "NiSb2", "fit": 1}, "method": "One abrupt interface between two stoichiometric slabs in vacuum, at 0 K, with the film strained to the substrate. Indices are on the axes of each space group's standard setting. Each crystal was relaxed beforehand in r²SCAN+rVV10 in VASP. The learned potential PET-MAD ranked its faces and endings, and with D3 chose the arrangement, and but for magnetic metals and some other magnets set the film's thinning and inner displacements and each slab's far face, which DFT holds as they are. r²SCAN+rVV10 in our DFT code (PAW, 480 eV, dipole correction) relaxed up to 6 Å on each side of the interface, and the same atoms of each slab alone, for up to three pairs of endings. The values are those of the pair with the highest work of separation less the cost of its two cuts, which is the potential's less what the bare slabs gain in DFT. Band edges are those of the unstrained bulk crystals in HSE06, plus any spin–orbit shift from r²SCAN in VASP, lined up by the atoms' potentials in each slab's middle, and followed to the interface along any field there.", "check_against_measurements": {"summary": "The barriers were compared with published measurements on 249 pairs, whatever face was measured and with a pair's two barriers related by its measured gap, and were 0.45 eV off for electrons and 0.53 for holes (root mean square), with the largest misses on wide gaps. Their differences between two substrates under one metal beat predicting none, though for electrons only narrowly without the gaps of over 5 eV, but those between two metals on one substrate didn't: they were 0.44 eV off against 0.38, though 70% of those measured at 0.2 eV or more had the right sign. The works were compared with those of 62 pairs, mostly from liquid drops on ceramics or glass and then raised by 28% (the median by which the solid metals' calculated surface energies exceed their liquids' measured surface tensions), and were 0.76 J/m² too high on average, most of all on nitrides, SiC and diamond, and their differences were worse than predicting none (1.04 against 0.54 J/m²). The dipole is unchecked. Where two metals' barriers were calculated to differ by 0.65 eV or more, the measured difference was typically a third of that, so a ranking of metals is the calculation's, and may not hold in real contacts. The 25 electron barriers that were calculated at 0.6 eV or less, with 1.5 eV or more for holes, were 0.5 eV too low on average. About a fifth of the library was added after this comparison: most of its magnets, ordered alloys and semimetals, every crystal of over 24 atoms, and those with Pr, Nd or a noble gas. Eleven electron barriers with those metals, seven of them Cr's, were then 0.77 eV off, or 0.43 without Cr on BN, which was 2.2 eV too low. Three more were stopped unfinished.", "properties": {"electron barrier": {"bar": "missed, with an error in a change of substrate of 0.63 eV, against a bar of 0.40 and 1.31 for predicting no change", "least_change_taken_as_resolved": "0.65 eV"}, "hole barrier": {"bar": "missed, with an error in a change of substrate of 0.80 eV, against a bar of 0.40 and 1.71 for predicting no change", "least_change_taken_as_resolved": "0.8 eV"}}, "failed": {"a barrier's change between two metals on one substrate": "an error of 0.44 eV, against a bar of 0.40 and 0.38 for predicting no change", "work of separation": "an error in a change of 1.04 J/m², against a bar of 0.45 and 0.54 for predicting no change"}}, "known_limit": "Against measurements of liquid metals on crystals with a gap, this method's works of separation did worse than predicting no change. They are those of ideal, clean faces, and can be many times the measured ones, above all on diamond, SiC and nitrides.", "warnings": ["Nothing tests how far the two crystals would react in time, or whether this interface could be grown. Other faces, endings or oxygen contents can give very different values."], "caution": "Some of these results are doubtful; see the notes after them.", "substrate": {"formula": "CeO2", "space_group": "Fm-3m", "lattice_lengths_A": [5.422, 5.422, 5.422], "face": "(110)", "cells_in_the_ending": 1, "outer_planes_before_relaxing": "CeO₂, CeO₂ at 1.9 Å", "on_the_relaxed_bare_face": "each element's outermost atom lies at a depth of 0.0 Å for O and 0.1 Å for Ce", "hse06_gap_eV": 3.48, "r2scan_rvv10_gap_without_spin_orbit_coupling_eV": 2.23, "spin_orbit_coupling_included": true, "bare_ionisation_energy_eV": 6.04, "bare_electron_affinity_eV": 2.57}, "film": {"formula": "NiSb2", "space_group": "Pnnm", "lattice_lengths_A": [5.172, 6.294, 3.848], "face": "(010)", "cells_in_the_ending": 1, "outer_planes_before_relaxing": "Sb, Ni at 0.9 Å, Sb at 1.8 Å", "on_the_relaxed_bare_face": "each element's outermost atom lies at a depth of 0.0 Å for Sb and 1.0 Å for Ni", "note": "The lattice lengths are the unstrained crystal's, and the bare levels the strained film's.", "bare_work_function_eV": 4.58}, "fit": "1 cell of NiSb₂(010) on 1 of CeO₂(110), with [001] along [1-10], in 20.8 Å² and 42 atoms; the film is strained by +4.8% and −0.4% in the plane and −1.6% along its normal", "values": {"electron_barrier_eV": 0.75, "hole_barrier_eV": 2.73, "work_of_separation_J_per_m2": 1.24, "shortest_distance_across_A": 2.09, "interface_dipole_eV": 1.27}, "standard_errors": {"electron_barrier_eV": 0.2, "hole_barrier_eV": 0.2, "interface_dipole_eV": 0.2}, "definitions": {"electron_barrier_eV": "The substrate's conduction edge less the Fermi level.", "hole_barrier_eV": "The Fermi level less the substrate's valence edge.", "work_of_separation_J_per_m2": "The energy to part the interface into two relaxed slabs, with the film still strained.", "shortest_distance_across_A": "The shortest distance between an atom of the substrate and one of the film.", "interface_dipole_eV": "How far joining raises the film's levels against the substrate's, from where a common vacuum level puts them.", "standard_errors": "Rough allowances for tied endings, a field in a slab, charge in r²SCAN's bands or a semimetal's gap on the k-mesh. They aren't statistical, and leave out the method's own error."}, "search": ["the learned potential PET-MAD, with D3's dispersion, relaxed 32 placings, and has a work of separation of 1.44 J/m² for this one", "CeO₂ ends, before relaxing and in one cell of its face, in CeO₂, CeO₂ at 1.9 Å", "NiSb₂ ends, before relaxing and in one cell of its face, in Sb, Ni at 0.9 Å, Sb at 1.8 Å"], "other_endings": [], "bonding": "shortest distance across 2.09 Å (Sb–O, the film's atom first); contacts within 1.17 times their covalent radii and 0.7 Å of both atoms' shortest: Sb–O 9.6 per nm² at 2.09–2.18 Å, Ni–Ce 4.8 per nm² at 3.18 Å", "structure": {"cell_A": [[3.834, 0.0, 0.0], [0.0, 5.422, 0.0], [0.0, 0.0, 43.2]], "symbols": "Ce O O Ce O O Ce O O Ce O O Ce O O Ce O O Ce O O Ce O O Ce O O Ce O O Sb Ni Sb Sb Ni Sb Sb Ni Sb Sb Ni Sb", "substrate_atoms": 30, "positions_from_the_learned_potential_A": [[1.92, 2.71, 6.77], [3.83, 3.99, 6.65], [0.0, 1.42, 6.65], [0.0, 5.42, 8.41], [1.92, 1.36, 8.52], [1.92, 4.06, 8.52], [1.92, 2.71, 10.48], [3.83, 4.06, 10.44], [0.0, 1.35, 10.44], [3.83, 0.0, 12.34], [1.92, 1.36, 12.34], [1.92, 4.07, 12.34], [1.92, 2.71, 14.26], [3.83, 4.07, 14.26], [0.0, 1.36, 14.26], [0.0, 0.0, 16.18], [1.92, 1.36, 16.18], [1.92, 4.07, 16.18], [1.92, 2.71, 18.1], [0.0, 4.07, 18.1], [3.83, 1.36, 18.1], [3.83, 5.42, 19.97], [1.92, 1.36, 20.05], [1.92, 4.07, 20.04], [1.92, 2.71, 21.9], [3.83, 4.05, 21.97], [0.0, 1.32, 22.02], [3.83, 5.38, 23.8], [1.92, 1.44, 24.02], [1.92, 4.11, 23.87], [3.83, 0.04, 36.55], [1.91, 1.29, 35.52], [3.83, 2.92, 35.04], [1.91, 5.42, 33.44], [3.83, 3.92, 32.63], [1.91, 2.4, 31.81], [3.83, 5.11, 30.39], [1.91, 1.21, 29.56], [3.83, 2.73, 28.77], [1.91, 0.13, 27.25], [3.83, 3.98, 26.61], [1.91, 2.73, 25.65]], "relaxed_positions_A": [[1.92, 2.71, 6.77], [3.83, 3.99, 6.65], [0.0, 1.42, 6.65], [0.0, 5.42, 8.41], [1.92, 1.36, 8.52], [1.92, 4.06, 8.52], [1.92, 2.71, 10.48], [3.83, 4.06, 10.44], [0.0, 1.35, 10.44], [3.83, 0.0, 12.34], [1.92, 1.36, 12.34], [1.92, 4.07, 12.34], [1.92, 2.71, 14.26], [3.83, 4.07, 14.26], [0.0, 1.36, 14.26], [0.0, 0.0, 16.18], [1.92, 1.36, 16.18], [1.92, 4.07, 16.18], [1.92, 2.71, 18.1], [0.0, 4.07, 18.1], [3.83, 1.36, 18.1], [3.83, 5.42, 19.99], [1.92, 1.36, 20.05], [1.92, 4.06, 20.04], [1.92, 2.71, 21.91], [3.83, 4.06, 21.98], [-0.0, 1.32, 22.02], [3.83, 5.4, 23.8], [1.92, 1.45, 24.03], [1.92, 4.1, 23.89], [3.83, 0.08, 36.62], [1.91, 1.34, 35.59], [3.83, 2.96, 35.11], [1.91, 5.46, 33.51], [3.83, 3.96, 32.7], [1.91, 2.45, 31.88], [3.83, 5.11, 30.46], [1.91, 1.22, 29.66], [3.83, 2.73, 28.81], [1.92, 0.12, 27.3], [3.83, 3.99, 26.64], [1.92, 2.79, 25.63]], "largest_force_eV_per_A": 0.013}, "notes_on_the_results": {"warnings": ["The Fermi level has reached r²SCAN's own conduction band, whose carriers hold it back, so the barriers are less sure. The edges are read just behind the relaxed atoms."]}, "run_times": ["structure search with the learned potential PET-MAD and D3 (42 atoms): 94 s on 16 vCPUs (AMD EPYC).", "r²SCAN+rVV10 potentials and edges of a bulk crystal in our DFT code (3 atoms): 14 s on 16 vCPUs (AMD EPYC).", "HSE06 band edges of a bulk crystal in our DFT code (3 atoms): 74 s on 16 vCPUs (AMD EPYC).", "r²SCAN+rVV10 relaxation of a slab in our DFT code, 2 runs (30 to 42 atoms): 128 to 627 s each on 16 vCPUs (AMD EPYC).", "r²SCAN+rVV10 single point of a slab in our DFT code, 2 runs (30 to 42 atoms): 91 to 648 s each on 16 vCPUs (AMD EPYC, Intel Xeon).", "r²SCAN+rVV10 relaxation of a slab in our DFT code (12 atoms): 21 s on 16 vCPUs (AMD EPYC).", "r²SCAN+rVV10 single point of a slab in our DFT code (12 atoms): 16 s on 16 vCPUs (Intel Xeon)."]}